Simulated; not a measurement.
{"property": "ideal shear strength", "host": "Mo5Si3", "host_structure": "W5Si3-type", "load": "shear on (1 1 0) along [0 0 1]", "series": ["Ideal strengths of W5Si3-type Mo5Si3", "The ideal strength of W5Si3-type crystals in shear on (1 1 0) along [0 0 1]"], "definition": "The crystal's (1 1 0) planes, whose normal is z, are sheared evenly towards [0 0 1], which is x, with its atoms and the other five stresses relaxed. The ideal strength is the first peak of the true stress against the engineering strain, along a path that keeps the cell's periodicity and the symmetry that the load leaves. It is an upper bound for a crystal with no defects, and real ones usually fail far below it.", "method": "r²SCAN, PBEsol and RPBE each relaxed the crystal and followed its own path, in VASP 6.6.1 (a patched build), in a cell of 16 atoms with 375 k-points and Methfessel–Paxton smearing of 0.2 eV. All values are from plane waves to 600 eV and the PAW datasets Mo_sv_GW and Si. Stresses were corrected for the basis's Pulay stress. An optimiser of ours relaxed whatever the load's symmetry leaves free, until what was left should change the stress by about 1% or 0.02 GPa, though a point, even the peak, can be some 6% high where the crystal is about to give way. The highest point was then nudged, within that symmetry, and relaxed again more tightly. A fall of under 2% or 0.12 GPa isn't counted as a peak. The peak is the highest calculated point, so its strain can be off by half a step, and its stress can be about 2% low. The runs had no spin, and at the highest stress a start from parallel moments found no lower state. r²SCAN's path was tested near its highest stress, and further back if it was unstable there. The test took the phonons by finite displacements (Phonopy), at Γ alone, and long waves in every direction from the elastic constants under that stress. It misses instabilities at other wavevectors, and any that has healed by that strain. Wavevectors are in the conventional cell's reciprocal vectors. There is no spin–orbit coupling, zero-point motion or temperature.", "known_errors": "On the cases calculated so far, the main method missed its check against published measurements, most of them taken from abstracts or at second hand: a crystal's lowest limit in shear differed from the stress at an indenter's first pop-in by 38% (1.9 GPa) at the median of 22 crystals, and was the higher in 12, and the order was right in 83% of the pairs whose measurements differ by over 30%. In a sample of cases, a finer k-mesh with less smearing moved most peaks by under 1%, but several metals' by up to 7%. Where a curve pauses, the mesh can also decide whether that pause counts as the first peak, and so change the value severalfold. Single points in a second code, our DFT code, on the same structures gave most peak stresses within 2%, and all over 1 GPa within 6%. A metal's first slope is less certain than its peak. ", "peak_stress_GPa": {"r2SCAN": 17.6, "PBEsol": 17.0, "RPBE": 15.6}, "agreement": "The methods span 2 GPa, or 12% of their mean size.", "strain_at_the_peak_percent": {"r2SCAN": 26.3, "PBEsol": 24.5, "RPBE": 26.2}, "how_the_path_ends": {"r2SCAN, PBEsol and RPBE": "The stress passes through a smooth peak."}, "earlier_instability": "In r²SCAN no tested phonon or long wave is clearly unstable at a strain of 21.0%, where the stress is 99% of its highest.", "peak_stress_over_modulus_under_this_load_r2SCAN": 0.154, "unstrained_crystal": {"space_group": "I4/mcm (140)", "conventional_cell_to_which_the_indices_refer": {"r2SCAN": {"a_ang": 9.641, "c_ang": 4.894}, "PBEsol": {"a_ang": 9.608, "c_ang": 4.872}, "RPBE": {"a_ang": 9.722, "c_ang": 4.941}}, "modulus_under_this_load_from_the_elastic_constants_r2SCAN_GPa": 115, "the_same_from_a_parabola_through_the_path's_first_three_points_r2SCAN_GPa": 115, "structure_r2SCAN": {"cell_ang": [[2.447, -6.818, 0.0], [2.447, 6.818, 0.0], [-2.447, 0.0, 6.818]], "atoms_ang": ["Mo 1.224 -3.409 3.409", "Mo 1.224 3.409 3.409", "Mo 0.000 -1.003 2.051", "Mo 2.447 1.003 4.766", "Mo 0.000 4.766 5.815", "Mo 2.447 -4.766 1.003", "Mo 2.447 -2.051 1.003", "Mo 0.000 2.051 5.815", "Mo 2.447 1.003 2.051", "Mo 0.000 -1.003 4.766", "Si 1.224 0.000 0.000", "Si 3.671 0.000 0.000", "Si 0.000 -3.409 5.688", "Si 2.447 3.409 1.129", "Si 0.000 1.129 3.409", "Si 2.447 -1.129 3.409"]}}, "path_r2SCAN": {"columns": ["strain_percent", "stress_GPa", "energy_meV_per_atom", "volume_change_percent", "strain_along_z_percent", "the_Mo–Si_bond_that_stretches_most_ang"], "rows": ["0.0 | 0.0 | 0.0 | 0.0 | 0.0 | 2.587", "1.4 | 1.61 | 1.0 | 0.0 | 0.0 | 2.602", "3.5 | 3.99 | 6.2 | 0.1 | 0.1 | 2.625", "7.0 | 7.75 | 24.5 | 0.2 | 0.3 | 2.669", "10.5 | 11.1 | 53.7 | 0.5 | 0.6 | 2.721", "14.0 | 14.0 | 92.6 | 0.8 | 1.0 | 2.784", "17.5 | 16.3 | 139.2 | 1.3 | 1.6 | 2.86", "21.0 | 17.4 | 191.3 | 1.9 | 2.5 | 2.948", "24.5 | 17.5 | 244.2 | 2.6 | 3.6 | 3.038", "26.3 | 17.6 | 272.8 | 3.0 | 4.2 | 3.083", "28.0 | 17.6 | 298.6 | 3.4 | 4.8 | 3.119", "28.9 | 17.3 | 312.4 | 3.6 | 5.3 | 3.144"]}, "tests_of_stability_r2SCAN": {"columns": ["strain_percent", "lowest_phonon", "stiffness_of_the_softest_long_wave_GPa"], "rows": ["21.0 | 2.33 THz at Γ | 15.6"]}, "path_PBEsol_strain_percent_and_stress_GPa": "0.0 0.0; 1.4 1.59; 3.5 3.93; 7.0 7.65; 10.5 11.0; 14.0 13.8; 17.5 15.9; 21.0 16.7; 24.5 17.0; 28.0 16.7", "path_RPBE_strain_percent_and_stress_GPa": "0.0 0.0; 1.4 1.44; 3.5 3.57; 7.0 6.95; 10.5 9.95; 14.0 12.5; 17.5 14.4; 21.0 15.2; 24.5 15.4; 26.2 15.6; 28.0 15.4; 28.9 15.2", "at_the_highest_stress_r2SCAN": {"space_group": "C2/m (12)", "stresses_xx_yy_zz_yz_xz_xy_GPa_tension_positive": [-0.01, 0.01, 0.02, 0.0, 17.6, 0.0], "bonds_in_the_cell_with_their_lengths_unstrained_and_here_ang": ["2 Mo–Si: 2.59 to 3.08", "4 Mo–Si: 2.59 to 3.07", "4 Mo–Si: 2.80 to 3.06", "4 Mo–Si: 2.59 to 2.79", "4 Mo–Mo: 2.86 to 3.06", "4 Mo–Si: 2.53 to 2.70", "4 Mo–Mo: 3.02 to 3.18", "16 more sets", "4 Mo–Mo: 3.02 to 2.83", "4 Mo–Mo: 2.86 to 2.68", "4 Mo–Si: 2.80 to 2.60"], "new_neighbours_ang": ["1 Si–Si: 2.62", "2 Mo–Mo: 2.79"], "structure": {"cell_ang": [[2.468, -6.684, 0.0], [2.468, 6.684, 0.0], [-0.672, 0.0, 7.103]], "atoms_ang": ["Mo 2.122 -3.342 3.652", "Mo 2.141 3.342 3.450", "Mo 0.637 -1.005 2.180", "Mo 3.627 1.005 4.922", "Mo 1.383 4.664 5.973", "Mo 2.881 -4.664 1.129", "Mo 2.881 -2.021 1.129", "Mo 1.383 2.021 5.973", "Mo 3.105 1.005 2.180", "Mo 1.159 -1.005 4.922", "Si 1.234 -0.070 0.000", "Si 3.702 0.070 0.000", "Si 1.337 -3.342 6.046", "Si 2.927 3.342 1.057", "Si 0.898 1.112 3.551", "Si 3.366 -1.112 3.551"]}}, "run_times": ["r²SCAN relaxation of the crystal, in VASP (16 atoms): 2,034 s on 32 vCPUs (AMD EPYC).", "r²SCAN relaxations along the path, in VASP, 9 runs (16 atoms): 1,203 to 5,991 s each on 32 vCPUs (AMD EPYC, Intel Xeon).", "r²SCAN single point at the peak, and a trial of moments, in VASP (16 atoms): 1,700 s on 32 vCPUs (AMD EPYC).", "r²SCAN phonons and stiffness of the unstrained crystal, in VASP (32 atoms): 9,907 s on 32 vCPUs (AMD EPYC).", "r²SCAN phonons and stiffness of the strained crystal, in VASP (16 atoms): 14,483 s on 32 vCPUs (Intel Xeon).", "PBEsol relaxation of the crystal, in VASP (16 atoms): 328 s on 32 vCPUs (Intel Xeon).", "PBEsol relaxations along the path, in VASP, 5 runs (16 atoms): 1,020 to 1,759 s each on 32 vCPUs (AMD EPYC).", "RPBE relaxation of the crystal, in VASP (16 atoms): 290 s on 32 vCPUs (AMD EPYC).", "RPBE relaxations along the path, in VASP, 5 runs (16 atoms): 1,461 to 3,082 s each on 32 vCPUs (AMD EPYC, Intel Xeon)."]}